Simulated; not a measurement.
{"material": "Pm-3m Ba₃SnO(100) on I4₁/a CaMoO₄(001)", "family": "metals on semiconductors and insulators", "design": {"substrate": "CaMoO4", "film": "Ba3SnO", "fit": 1}, "method": "One abrupt interface between two stoichiometric slabs in vacuum, at 0 K, with the film strained to the substrate. Indices are on the axes of each space group's standard setting. Each crystal was relaxed beforehand in r²SCAN+rVV10 in VASP. The learned potential PET-MAD ranked its faces and endings, and with D3 chose the arrangement, and but for magnetic metals and some other magnets set the film's thinning and inner displacements and each slab's far face, which DFT holds as they are. r²SCAN+rVV10 in our DFT code (PAW, 480 eV, dipole correction) relaxed up to 6 Å on each side of the interface, and the same atoms of each slab alone, for up to three pairs of endings. The values are those of the pair with the highest work of separation less the cost of its two cuts, which is the potential's less what the bare slabs gain in DFT. Band edges are those of the unstrained bulk crystals in HSE06, plus any spin–orbit shift from r²SCAN in VASP, lined up by the atoms' potentials in each slab's middle, and followed to the interface along any field there.", "check_against_measurements": {"summary": "The barriers were compared with published measurements on 249 pairs, whatever face was measured and with a pair's two barriers related by its measured gap, and were 0.45 eV off for electrons and 0.53 for holes (root mean square), with the largest misses on wide gaps. Their differences between two substrates under one metal beat predicting none, though for electrons only narrowly without the gaps of over 5 eV, but those between two metals on one substrate didn't: they were 0.44 eV off against 0.38, though 70% of those measured at 0.2 eV or more had the right sign. The works were compared with those of 62 pairs, mostly from liquid drops on ceramics or glass and then raised by 28% (the median by which the solid metals' calculated surface energies exceed their liquids' measured surface tensions), and were 0.76 J/m² too high on average, most of all on nitrides, SiC and diamond, and their differences were worse than predicting none (1.04 against 0.54 J/m²). The dipole is unchecked. Where two metals' barriers were calculated to differ by 0.65 eV or more, the measured difference was typically a third of that, so a ranking of metals is the calculation's, and may not hold in real contacts. The 25 electron barriers that were calculated at 0.6 eV or less, with 1.5 eV or more for holes, were 0.5 eV too low on average. About a fifth of the library was added after this comparison: most of its magnets, ordered alloys and semimetals, every crystal of over 24 atoms, and those with Pr, Nd or a noble gas. Eleven electron barriers with those metals, seven of them Cr's, were then 0.77 eV off, or 0.43 without Cr on BN, which was 2.2 eV too low. Three more were stopped unfinished.", "properties": {"electron barrier": {"bar": "missed, with an error in a change of substrate of 0.63 eV, against a bar of 0.40 and 1.31 for predicting no change", "least_change_taken_as_resolved": "0.65 eV"}, "hole barrier": {"bar": "missed, with an error in a change of substrate of 0.80 eV, against a bar of 0.40 and 1.71 for predicting no change", "least_change_taken_as_resolved": "0.8 eV"}}, "failed": {"a barrier's change between two metals on one substrate": "an error of 0.44 eV, against a bar of 0.40 and 0.38 for predicting no change", "work of separation": "an error in a change of 1.04 J/m², against a bar of 0.45 and 0.54 for predicting no change"}}, "known_limit": "Against measurements of liquid metals on crystals with a gap, this method's works of separation did worse than predicting no change. They are those of ideal, clean faces, and can be many times the measured ones, above all on diamond, SiC and nitrides. Our DFT code often warns that a k-mesh, which is shifted off Γ, lacks the crystal's symmetry. For 107 bulk crystals with that warning, the HSE06 gaps were within 0.1 eV of VASP's. Its effect on the slabs is untested.", "warnings": ["Nothing tests how far the two crystals would react in time, or whether this interface could be grown. Other faces, endings or oxygen contents can give very different values."], "caution": "Some of these results are doubtful; see the notes after them.", "substrate": {"formula": "CaMoO4", "space_group": "I4_1/a", "lattice_lengths_A": [5.209, 5.209, 11.305], "face": "(001)", "cells_in_the_ending": 1, "outer_planes_before_relaxing": "O₂, CaMo at 1.0 Å, O₂ at 1.9 Å, O₂ at 2.8 Å", "on_the_relaxed_bare_face": "each element's outermost atom lies at a depth of 0.0 Å for O, 1.0 Å for Mo and 1.0 Å for Ca", "hse06_gap_eV": 4.82, "r2scan_rvv10_gap_without_spin_orbit_coupling_eV": 3.75, "spin_orbit_coupling_included": true, "bare_ionisation_energy_eV": 8.49, "bare_electron_affinity_eV": 3.67}, "film": {"formula": "Ba3SnO", "space_group": "Pm-3m", "lattice_lengths_A": [5.438, 5.438, 5.438], "face": "(100)", "cells_in_the_ending": 1, "outer_planes_before_relaxing": "Ba₂O, BaSn at 2.7 Å", "on_the_relaxed_bare_face": "each element's outermost atom lies at a depth of 0.0 Å for Ba, 0.3 Å for O and 2.7 Å for Sn", "note": "The lattice lengths are the unstrained crystal's, and the bare levels the strained film's.", "bare_work_function_eV": 2.66}, "fit": "1 cell of Ba₃SnO(100) on 1 of CaMoO₄(001), with [001] along [100], in 27.1 Å² and 57 atoms; the film is strained by −4.2% and −4.2% in the plane and +3.5% along its normal", "values": {"electron_barrier_eV": 0.37, "hole_barrier_eV": 4.45, "work_of_separation_J_per_m2": 1.46, "shortest_distance_across_A": 2.62, "interface_dipole_eV": -1.38}, "standard_errors": {"electron_barrier_eV": 0.2, "hole_barrier_eV": 0.2, "interface_dipole_eV": 0.2}, "definitions": {"electron_barrier_eV": "The substrate's conduction edge less the Fermi level.", "hole_barrier_eV": "The Fermi level less the substrate's valence edge.", "work_of_separation_J_per_m2": "The energy to part the interface into two relaxed slabs, with the film still strained.", "shortest_distance_across_A": "The shortest distance between an atom of the substrate and one of the film.", "interface_dipole_eV": "How far joining raises the film's levels against the substrate's, from where a common vacuum level puts them.", "standard_errors": "Rough allowances for tied endings, a field in a slab, charge in r²SCAN's bands or a semimetal's gap on the k-mesh. They aren't statistical, and leave out the method's own error."}, "search": ["the learned potential PET-MAD, with D3's dispersion, relaxed 32 placings of 2 pairs of endings, and has a work of separation of 1.44 J/m² for this one", "CaMoO₄ ends, before relaxing and in one cell of its face, in O₂, CaMo at 1.0 Å, O₂ at 1.9 Å, O₂ at 2.8 Å", "Ba₃SnO ends, before relaxing and in one cell of its face, in Ba₂O, BaSn at 2.7 Å"], "other_endings": ["in the same DFT with Ba₃SnO ending in BaSn, Ba₂O at 2.7 Å, which ranks 0.71 J/m² behind: electron barrier 0.40 eV, hole barrier 4.42 eV, dipole −1.25 eV and work of separation 0.74 J/m², with a bare work function of 2.81 eV for Ba₃SnO and Ba–O nearest across (its joined cell's furthest atom, of Ba, moved 0.67 Å; less sure, for charge in r²SCAN's own bands and the start of a reaction or of mixing)"], "bonding": "shortest distance across 2.62 Å (Ba–O, the film's atom first); contacts within 1.17 times their covalent radii and 0.7 Å of both atoms' shortest: Ba–O 14.7 per nm² at 2.62–2.67 Å", "structure": {"cell_A": [[5.209, 0.0, 0.0], [0.0, 5.209, 0.0], [0.0, 0.0, 50.4]], "symbols": "O O Ca Mo O O O O Ca Mo O O O O Ca Mo O O O O Ca Mo O O O O Ca Mo O O O O Ca Mo O O O O Ca Mo O O Ba Sn Ba Ba O Ba Sn Ba Ba O Ba Sn Ba Ba O", "substrate_atoms": 42, "positions_from_the_learned_potential_A": [[0.88, 4.06, 7.68], [4.33, 1.16, 7.68], [2.6, 2.6, 8.71], [5.21, 0.0, 8.66], [3.92, 4.32, 9.56], [1.28, 0.89, 9.56], [1.26, 3.45, 10.5], [3.96, 1.76, 10.5], [2.6, 0.0, 11.43], [5.21, 2.6, 11.44], [4.41, 3.85, 12.41], [0.8, 1.36, 12.41], [3.4, 1.34, 13.32], [1.81, 3.87, 13.32], [0.0, 0.0, 14.29], [2.6, 2.6, 14.29], [1.34, 1.81, 15.26], [3.87, 3.4, 15.26], [3.87, 0.8, 16.15], [1.34, 4.41, 16.15], [0.0, 2.6, 17.11], [2.6, 0.0, 17.11], [1.81, 1.26, 18.08], [3.4, 3.95, 18.08], [0.8, 3.95, 18.97], [4.41, 1.26, 18.97], [2.6, 2.6, 19.94], [0.0, 0.0, 19.94], [3.95, 4.41, 20.91], [1.26, 0.8, 20.91], [1.22, 3.44, 21.84], [3.99, 1.77, 21.84], [2.61, 5.21, 22.71], [0.0, 2.6, 22.8], [4.23, 3.75, 23.8], [0.97, 1.45, 23.78], [3.56, 1.23, 24.62], [1.66, 3.97, 24.62], [0.01, 0.0, 25.46], [2.62, 2.61, 25.32], [1.53, 1.73, 26.51], [3.71, 3.5, 26.52], [0.02, 0.01, 42.72], [2.63, 2.61, 42.22], [0.03, 2.61, 39.65], [2.63, 0.01, 39.65], [0.02, 0.01, 39.8], [0.03, 0.0, 36.83], [2.63, 2.61, 36.83], [0.03, 2.61, 34.01], [2.63, 0.0, 34.01], [0.03, 0.0, 34.01], [0.02, 5.21, 31.21], [2.63, 2.6, 31.19], [0.02, 2.61, 28.51], [2.62, 0.02, 28.3], [0.02, 0.0, 28.52]], "relaxed_positions_A": [[0.88, 4.06, 7.68], [4.33, 1.16, 7.68], [2.6, 2.6, 8.71], [5.21, 0.0, 8.66], [3.92, 4.32, 9.56], [1.28, 0.89, 9.56], [1.26, 3.45, 10.5], [3.96, 1.76, 10.5], [2.6, 0.0, 11.43], [5.21, 2.6, 11.44], [4.41, 3.85, 12.41], [0.8, 1.36, 12.41], [3.4, 1.34, 13.32], [1.81, 3.87, 13.32], [0.0, 0.0, 14.29], [2.6, 2.6, 14.29], [1.34, 1.81, 15.26], [3.87, 3.4, 15.26], [3.87, 0.8, 16.15], [1.34, 4.41, 16.15], [0.0, 2.6, 17.11], [2.6, 0.0, 17.11], [1.81, 1.26, 18.08], [3.4, 3.95, 18.08], [0.8, 3.95, 18.97], [4.41, 1.26, 18.97], [2.6, 2.6, 19.94], [0.0, 0.0, 19.94], [3.95, 4.41, 20.91], [1.26, 0.8, 20.91], [1.23, 3.45, 21.8], [3.99, 1.76, 21.8], [2.61, 5.21, 22.75], [0.0, 2.6, 22.77], [4.24, 3.75, 23.77], [0.98, 1.46, 23.77], [3.56, 1.2, 24.61], [1.66, 4.01, 24.61], [0.01, 0.0, 25.49], [2.61, 2.61, 25.25], [1.52, 1.75, 26.49], [3.7, 3.46, 26.49], [0.01, 0.0, 42.65], [2.62, 2.61, 42.15], [0.02, 2.61, 39.58], [2.62, 0.01, 39.58], [0.01, 0.01, 39.73], [0.01, 0.0, 36.76], [2.62, 2.61, 36.76], [0.01, 2.61, 33.94], [2.62, 0.0, 33.94], [0.01, 0.0, 33.94], [0.01, 5.21, 31.13], [2.62, 2.61, 31.18], [0.01, 2.61, 28.46], [2.62, 0.0, 28.19], [0.01, 0.0, 28.46]], "largest_force_eV_per_A": 0.019}, "notes_on_the_results": {"warnings": ["The Fermi level has reached r²SCAN's own conduction band, whose carriers hold it back, so the barriers are less sure. The edges are read just behind the relaxed atoms.", "Ba₃SnO has few states at its Fermi level, which its faces, strain or doping can therefore move, and it's calculated without spin–orbit coupling."]}, "run_times": ["structure search with the learned potential PET-MAD and D3 (57 atoms): 199 s on 16 vCPUs (AMD EPYC).", "r²SCAN+rVV10 potentials and edges of a bulk crystal in our DFT code (12 atoms): 6 s on 16 vCPUs (AMD EPYC).", "HSE06 band edges of a bulk crystal in our DFT code (12 atoms): 10 s on 16 vCPUs (AMD EPYC).", "r²SCAN+rVV10 relaxation of a slab in our DFT code, 2 runs (42 to 57 atoms): 63 to 140 s each on 16 vCPUs (AMD EPYC).", "r²SCAN+rVV10 single point of a slab in our DFT code (57 atoms): 294 s on 60 vCPUs (Intel Xeon).", "r²SCAN+rVV10 single point of a slab in our DFT code (42 atoms): 200 s on 16 vCPUs (Intel Xeon).", "r²SCAN+rVV10 relaxation of a slab in our DFT code, 3 runs (15 to 57 atoms): 64 to 600 s each on 16 vCPUs (AMD EPYC).", "r²SCAN+rVV10 single point of a slab in our DFT code, 2 runs (15 atoms): 93 to 98 s each on 16 vCPUs (AMD EPYC).", "r²SCAN+rVV10 single point of a slab in our DFT code (57 atoms): 557 s on 60 vCPUs (Intel Xeon)."]}